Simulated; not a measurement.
{"material": "amorphous Si₉₄Mg₆ oxide", "family": "silicate, aluminate and oxynitride glasses", "design": {"Al": 0, "Mg": 6, "Sr": 0, "La": 0, "Y": 0, "Sc": 0, "Ta": 0, "Ti": 0, "nitrogen": 0}, "nominal_atomic_percent": {"Si": 31.97, "Mg": 2.04, "O": 65.99}, "method": "One small cell of this glass, which a learned potential quenched from the melt. r²SCAN in the DFT code relaxed the atoms without spin, in a cell whose volume the potential had set, and HSE06 was run on the result. A gap lies between a cell's highest filled and lowest empty levels at Γ, so tail and defect states count. The formation energy is from the elements' crystals and O₂ and N₂ molecules, with no correction. The quench is many orders of magnitude faster than any real melt's, and the glass has no hydrogen or pores, so a deposited film may be denser or lighter. This composition may crystallise or unmix when it is really melted.", "check_against_measurements": "None of these values has been checked against measurements.", "atoms_in_the_cell": {"Mg": 2, "O": 52, "Si": 25}, "shows_crystalline_order": false, "formation_energy_ev_per_atom": -2.886, "r2scan_gap_ev": 4.97, "hse06_gap_ev": 6.076, "relaxation": {"converged": true, "steps": 8, "energy_change_ev": -0.067, "largest_force_left_ev_per_angstrom": 0.041}, "structure_from_the_learned_potential": {"cubic_cell_side_angstrom": 10.576, "positions_angstrom": {"Mg": [[7.821, 4.223, 0.823], [5.496, 6.651, 1.927]], "O": [[7.989, 8.378, 7.007], [1.685, 9.296, 4.381], [9.091, 7.962, 0.517], [7.437, 6.131, 10.108], [4.17, 3.952, 1.671], [8.787, 0.342, 6.228], [1.666, 9.061, 9.455], [9.696, 10.489, 0.845], [3.767, 9.471, 0.421], [5.93, 10.302, 1.718], [3.066, 2.608, 3.754], [0.324, 1.879, 9.723], [5.893, 10.505, 9.646], [1.026, 6.716, 4.371], [8.066, 3.213, 6.399], [9.464, 5.206, 0.729], [3.123, 0.747, 9.38], [4.021, 10.054, 5.237], [1.138, 7.015, 7.667], [9.675, 6.576, 9.003], [0.379, 4.581, 3.03], [4.936, 5.731, 10.517], [2.191, 2.573, 7.899], [5.927, 10.352, 7.012], [5.806, 7.37, 8.382], [7.862, 5.103, 4.667], [3.085, 5.183, 3.614], [8.131, 9.308, 2.597], [10.571, 8.505, 2.604], [10.157, 2.214, 7.363], [7.574, 1.424, 8.218], [9.691, 5.411, 6.622], [6.823, 5.289, 2.214], [10.34, 2.388, 1.522], [10.291, 9.305, 7.686], [5.752, 8.048, 3.081], [0.549, 4.413, 8.548], [7.12, 5.817, 6.929], [1.541, 4.014, 5.295], [3.737, 3.412, 9.787], [0.22, 2.238, 4.018], [6.286, 3.391, 0.069], [5.879, 8.075, 0.29], [1.961, 1.106, 5.553], [1.596, 0.375, 0.842], [5.581, 3.774, 3.869], [4.928, 1.915, 8.024], [5.685, 8.022, 5.908], [6.469, 10.153, 4.418], [2.208, 9.37, 6.941], [8.406, 3.366, 2.913], [9.854, 8.636, 5.169]], "Si": [[10.086, 3.196, 2.885], [0.021, 5.824, 7.934], [3.504, 2.177, 8.761], [6.078, 0.775, 8.254], [0.659, 2.789, 8.411], [8.635, 1.784, 7.026], [8.218, 4.84, 6.218], [0.479, 8.252, 4.13], [0.171, 1.138, 0.59], [4.021, 3.85, 3.272], [1.49, 5.181, 4.096], [9.392, 9.083, 1.642], [6.558, 9.406, 2.965], [6.698, 7.391, 7.002], [2.453, 10.125, 5.527], [5.374, 9.664, 0.352], [2.497, 10.181, 10.304], [5.515, 9.634, 5.626], [6.011, 6.802, 9.847], [9.197, 9.345, 6.482], [4.854, 4.039, 0.194], [1.704, 2.459, 4.704], [7.115, 4.349, 3.474], [1.172, 8.642, 7.951], [9.038, 6.472, 10.465]]}}, "structure_relaxed_by_dft": {"cubic_cell_side_angstrom": 10.576, "positions_angstrom": {"Mg": [[7.815, 4.233, 0.78], [5.482, 6.628, 1.922]], "O": [[7.988, 8.383, 6.997], [1.672, 9.311, 4.393], [9.111, 7.93, 0.544], [7.435, 6.14, 10.105], [4.23, 3.979, 1.676], [8.789, 0.349, 6.239], [1.651, 9.056, 9.465], [9.688, 10.476, 0.865], [3.762, 9.46, 0.426], [5.945, 10.299, 1.691], [3.075, 2.615, 3.721], [0.312, 1.882, 9.766], [5.858, 10.495, 9.614], [1.031, 6.716, 4.377], [8.06, 3.21, 6.378], [9.471, 5.169, 0.646], [3.109, 0.747, 9.398], [4.018, 10.03, 5.221], [1.134, 7.016, 7.644], [9.656, 6.619, 8.973], [0.402, 4.568, 3.041], [4.944, 5.744, 10.516], [2.162, 2.58, 7.942], [5.93, 10.355, 6.982], [5.811, 7.386, 8.368], [7.883, 5.122, 4.653], [3.106, 5.2, 3.596], [8.118, 9.261, 2.607], [0.007, 8.505, 2.614], [10.126, 2.227, 7.419], [7.536, 1.451, 8.211], [9.699, 5.388, 6.627], [6.837, 5.281, 2.191], [10.353, 2.362, 1.559], [10.29, 9.315, 7.7], [5.71, 8.049, 3.058], [0.519, 4.429, 8.589], [7.138, 5.819, 6.93], [1.581, 4.023, 5.284], [3.721, 3.41, 9.812], [0.239, 2.228, 4.041], [6.293, 3.396, 0.015], [5.876, 8.076, 0.284], [2.002, 1.125, 5.562], [1.591, 0.347, 0.865], [5.597, 3.8, 3.886], [4.894, 1.909, 8.028], [5.7, 8.012, 5.888], [6.46, 10.142, 4.392], [2.202, 9.388, 6.957], [8.422, 3.371, 2.916], [9.854, 8.63, 5.185]], "Si": [[10.101, 3.188, 2.913], [0.012, 5.833, 7.937], [3.487, 2.182, 8.786], [6.051, 0.775, 8.237], [0.636, 2.806, 8.461], [8.62, 1.788, 7.036], [8.223, 4.84, 6.204], [0.477, 8.257, 4.143], [0.173, 1.115, 0.622], [4.041, 3.857, 3.268], [1.512, 5.189, 4.09], [9.388, 9.064, 1.655], [6.535, 9.387, 2.943], [6.702, 7.389, 6.994], [2.457, 10.128, 5.539], [5.368, 9.661, 0.334], [2.489, 10.171, 10.318], [5.519, 9.619, 5.603], [6.011, 6.814, 9.837], [9.201, 9.348, 6.496], [4.875, 4.042, 0.182], [1.733, 2.469, 4.697], [7.129, 4.359, 3.459], [1.167, 8.645, 7.959], [9.037, 6.466, 10.449]]}}, "run_times": ["a learned potential's quench at 7 K/ps in LAMMPS, 4 melts to a run, 4 runs (400 atoms): 2,700 to 3,580 s each on 4 vCPUs (AMD EPYC, Intel Xeon).", "a learned potential's quench of 6 small cells in LAMMPS (79 atoms): 236 s on 4 vCPUs (AMD EPYC).", "r²SCAN relaxation, 6 runs (79 to 80 atoms): 31 to 127 s each on 16 vCPUs (AMD EPYC, Intel Xeon).", "r²SCAN single point, 6 runs (79 to 80 atoms): 6 to 15 s each on 16 vCPUs (AMD EPYC, Intel Xeon).", "HSE06 single point, 6 runs (79 to 80 atoms): 15 to 91 s each on 16 vCPUs (AMD EPYC, Intel Xeon)."]}